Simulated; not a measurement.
{"material": "Pm-3m RbCaF₃(110) on Pnma Sb₂S₃(100)", "family": "junctions of semiconductors and insulators", "design": {"substrate": "Sb2S3", "film": "RbCaF3", "fit": 1}, "method": "One abrupt interface between two stoichiometric slabs in vacuum, at 0 K, with the film strained to the substrate. Indices are on the axes of each space group's standard setting. Each crystal was relaxed beforehand in r²SCAN+rVV10 in VASP. The learned potential PET-MAD ranked its faces and endings, and with D3 chose the arrangement, and but for magnetic metals and some other magnets set the film's thinning and inner displacements and each slab's far face, which DFT holds as they are. r²SCAN+rVV10 in our DFT code (PAW, 480 eV, dipole correction) relaxed up to 6 Å on each side of the interface, and the same atoms of each slab alone, for up to three pairs of endings. The values are those of the pair with the highest work of separation less the cost of its two cuts, which is the potential's less what the bare slabs gain in DFT. Band edges are those of the unstrained bulk crystals in HSE06, plus any spin–orbit shift from r²SCAN in VASP, lined up by the atoms' potentials in each slab's middle, and followed to the interface along any field there.", "check_against_measurements": {"summary": "The valence offsets were compared with published measurements on 103 pairs, whatever face was measured, and the conduction offsets on 40, many of them derived from measured gaps. They were 0.91 and 0.93 eV off (root mean square). Half of the valence offsets were within 0.38 eV, but 19 missed by over 1 eV, and the worst by 3.9 eV. Sorted afterwards, those with a face that is said to be made neutral by a partly filled plane, or with a warning of a field, did no better than predicting no change, and those with a gap of over 6 eV were about 1.2 eV off. The work and the dipole are unchecked. About a fifth of the library was added after this comparison: most of its magnets, ordered alloys and semimetals, every crystal of over 24 atoms, and those with Pr, Nd or a noble gas.", "properties": {"valence offset": {"bar": "missed, with a mean error in a change of 0.92 eV, against a bar of 0.35 and 1.76 for predicting no change", "least_change_taken_as_resolved": "0.95 eV"}, "conduction offset": {"bar": "missed, with a mean error in a change of 0.70 eV, against a bar of 0.35 and 1.42 for predicting no change", "least_change_taken_as_resolved": "0.95 eV"}}}, "warnings": ["Nothing tests how far the two crystals would react in time, or whether this interface could be grown. Other faces, endings or oxygen contents can give very different values."], "caution": "Some of these results are doubtful; see the notes after them.", "substrate": {"formula": "Sb2S3", "space_group": "Pnma", "lattice_lengths_A": [11.443, 3.839, 11.22], "face": "(100)", "cells_in_the_ending": 1, "outer_planes_before_relaxing": "S, SbS at 0.8 Å, SbS at 1.9 Å, SbS at 2.8 Å", "on_the_relaxed_bare_face": "each element's outermost atom lies at a depth of 0.0 Å for S and 0.7 Å for Sb", "hse06_gap_eV": 1.78, "r2scan_rvv10_gap_without_spin_orbit_coupling_eV": 1.47, "spin_orbit_coupling_included": true, "bare_ionisation_energy_eV": 5.79, "bare_electron_affinity_eV": 4.0}, "film": {"formula": "RbCaF3", "space_group": "Pm-3m", "lattice_lengths_A": [4.438, 4.438, 4.438], "face": "(110)", "cells_in_the_ending": 1, "outer_planes_before_relaxing": "F, RbCaF at 1.6 Å (the cut goes through a plane of F₂, and leaves it partly filled, with F)", "on_the_relaxed_bare_face": "each element's outermost atom lies at a depth of 0.0 Å for F, 1.0 Å for Ca and 1.0 Å for Rb", "note": "The lattice lengths are the unstrained crystal's, and the bare levels the strained film's.", "hse06_gap_eV": 8.72, "r2scan_rvv10_gap_without_spin_orbit_coupling_eV": 7.38, "spin_orbit_coupling_included": true, "bare_ionisation_energy_eV": 9.43, "bare_electron_affinity_eV": 0.72}, "fit": "3 cells of RbCaF₃(110) on 2 of Sb₂S₃(100), with [1-11] along [010], in 86.1 Å² and 170 atoms; the film is strained by +3.2% and −0.1% in the plane and −1.0% along its normal", "values": {"valence_offset_eV": -3.89, "conduction_offset_eV": 3.04, "work_of_separation_J_per_m2": 0.29, "shortest_distance_across_A": 2.36, "interface_dipole_eV": -0.25, "alignment": "straddling (type I), with the lower conduction edge in Sb₂S₃ and the higher valence edge in Sb₂S₃"}, "standard_errors": {}, "definitions": {"valence_offset_eV": "The film's valence edge less the substrate's.", "conduction_offset_eV": "The film's conduction edge less the substrate's.", "work_of_separation_J_per_m2": "The energy to part the interface into two relaxed slabs, with the film still strained.", "shortest_distance_across_A": "The shortest distance between an atom of the substrate and one of the film.", "interface_dipole_eV": "How far joining raises the film's levels against the substrate's, from where a common vacuum level puts them."}, "search": ["the learned potential PET-MAD, with D3's dispersion, relaxed 32 placings, and has a work of separation of 0.34 J/m² for this one", "Sb₂S₃ ends, before relaxing and in one cell of its face, in S, SbS at 0.8 Å, SbS at 1.9 Å, SbS at 2.8 Å", "RbCaF₃ ends, before relaxing and in one cell of its face, in F, RbCaF at 1.6 Å (the cut goes through a plane of F₂, and leaves it partly filled, with F)"], "other_endings": [], "bonding": "shortest distance across 2.36 Å (F–Sb, the film's atom first); contacts within 1.17 times their covalent radii and 0.7 Å of both atoms' shortest: Ca–S 1.2 per nm² at 3.10 Å, Rb–S 3.5 per nm² at 3.31–3.78 Å", "structure": {"cell_A": [[7.678, 0.0, 0.0], [0.0, 11.22, 0.0], [0.0, 0.0, 56.0]], "symbols": "S Sb S S Sb Sb S S Sb S S Sb S S Sb Sb S S Sb S S Sb S S Sb Sb S S Sb S S Sb S S Sb Sb S S Sb S S Sb S S Sb Sb S S Sb S S Sb S S Sb Sb S S Sb S S Sb S S Sb Sb S S Sb S S Sb S S Sb Sb S S Sb S F Rb Ca F F F Rb Ca F F F Rb Ca F F F Rb Ca F F F Rb Ca F F F Rb Ca F F F Rb Ca F F F Rb Ca F F F Rb Ca F F F Rb Ca F F F Rb Ca F F F Rb Ca F F F Rb Ca F F F Rb Ca F F F Rb Ca F F F Rb Ca F F F Rb Ca F F F Rb Ca F F", "substrate_atoms": 80, "positions_from_the_learned_potential_A": [[0.95, 2.08, 7.5], [2.87, 0.43, 8.19], [2.87, 4.95, 8.24], [0.96, 9.77, 9.31], [0.95, 3.83, 9.43], [2.87, 7.6, 10.18], [2.87, 1.31, 10.46], [0.95, 6.25, 11.21], [0.95, 10.8, 11.55], [2.87, 9.02, 12.23], [0.96, 3.47, 13.23], [2.88, 5.22, 13.88], [2.88, 0.68, 14.15], [0.96, 6.98, 15.0], [0.96, 1.95, 15.25], [2.88, 9.27, 15.9], [2.88, 4.24, 16.15], [0.96, 10.54, 16.99], [0.96, 6.0, 17.27], [2.88, 7.75, 17.92], [0.96, 2.14, 18.95], [2.88, 0.39, 19.6], [2.88, 4.93, 19.87], [0.96, 9.85, 20.72], [0.96, 3.66, 20.97], [2.88, 7.56, 21.62], [2.88, 1.37, 21.87], [0.96, 6.29, 22.72], [0.96, 10.83, 22.99], [2.88, 9.08, 23.64], [0.99, 3.38, 24.66], [2.9, 5.14, 25.25], [2.85, 0.57, 25.72], [0.96, 6.9, 26.29], [0.95, 1.97, 26.73], [2.85, 9.56, 27.37], [2.95, 4.12, 27.51], [0.94, 10.55, 28.7], [0.94, 5.99, 28.67], [2.88, 7.61, 29.35], [4.79, 2.08, 7.5], [6.71, 0.43, 8.19], [6.71, 4.95, 8.24], [4.79, 9.77, 9.31], [4.79, 3.83, 9.43], [6.71, 7.6, 10.18], [6.71, 1.31, 10.46], [4.79, 6.25, 11.21], [4.79, 10.8, 11.55], [6.71, 9.02, 12.23], [4.8, 3.47, 13.23], [6.72, 5.22, 13.88], [6.72, 0.68, 14.15], [4.8, 6.98, 15.0], [4.8, 1.95, 15.25], [6.72, 9.27, 15.9], [6.72, 4.24, 16.15], [4.8, 10.54, 16.99], [4.8, 6.0, 17.27], [6.72, 7.75, 17.92], [4.8, 2.14, 18.95], [6.72, 0.39, 19.6], [6.72, 4.93, 19.87], [4.8, 9.85, 20.72], [4.8, 3.66, 20.97], [6.72, 7.56, 21.62], [6.72, 1.37, 21.87], [4.8, 6.29, 22.72], [4.8, 10.83, 22.99], [6.72, 9.08, 23.64], [4.79, 3.35, 24.61], [6.79, 5.25, 25.32], [6.75, 0.64, 25.69], [4.81, 6.91, 26.39], [4.81, 2.06, 26.71], [6.72, 9.41, 27.4], [6.69, 4.09, 27.51], [4.79, 10.51, 28.6], [4.78, 5.96, 28.63], [6.73, 7.62, 29.25], [5.76, 3.87, 48.5], [5.39, 6.38, 47.42], [4.24, 2.77, 47.46], [2.71, 4.46, 47.52], [0.18, 5.41, 46.17], [5.21, 3.48, 45.66], [2.85, 4.57, 44.33], [6.71, 4.58, 44.41], [5.47, 6.47, 44.4], [5.44, 3.65, 42.84], [0.32, 5.52, 42.84], [5.44, 6.46, 41.28], [4.16, 2.72, 41.28], [2.88, 4.59, 41.28], [0.32, 5.52, 39.73], [5.44, 3.65, 39.73], [2.88, 4.59, 38.18], [6.72, 4.59, 38.18], [5.44, 6.46, 38.18], [5.44, 3.65, 36.62], [0.32, 5.52, 36.62], [5.42, 6.46, 35.2], [4.15, 2.7, 35.07], [2.93, 4.61, 35.1], [0.14, 5.34, 33.78], [5.3, 3.54, 33.32], [2.88, 4.5, 32.12], [6.76, 4.61, 32.07], [5.24, 6.25, 31.84], [0.66, 5.68, 30.95], [0.64, 0.13, 48.5], [0.28, 2.64, 47.42], [6.8, 10.25, 47.46], [5.27, 0.72, 47.52], [2.73, 1.67, 46.17], [0.1, 10.96, 45.66], [5.41, 0.83, 44.33], [1.59, 0.84, 44.41], [0.35, 2.73, 44.4], [0.32, 11.13, 42.84], [2.88, 1.78, 42.84], [0.32, 2.72, 41.28], [6.72, 10.2, 41.28], [5.44, 0.85, 41.28], [2.88, 1.78, 39.73], [0.32, 11.13, 39.73], [5.44, 0.85, 38.18], [1.6, 0.85, 38.18], [0.32, 2.72, 38.18], [0.32, 11.13, 36.62], [2.88, 1.78, 36.62], [0.31, 2.65, 35.15], [6.7, 10.18, 35.02], [5.42, 0.84, 35.03], [2.65, 1.81, 33.65], [0.27, 11.12, 33.38], [5.35, 0.91, 31.97], [1.66, 0.92, 31.89], [0.1, 2.61, 31.83], [3.12, 2.07, 30.76], [3.2, 7.61, 48.5], [2.83, 10.12, 47.42], [1.68, 6.51, 47.46], [0.15, 8.2, 47.52], [5.29, 9.15, 46.17], [2.65, 7.22, 45.66], [0.29, 8.31, 44.33], [4.15, 8.32, 44.41], [2.91, 10.21, 44.4], [2.88, 7.39, 42.84], [5.44, 9.26, 42.84], [2.88, 10.2, 41.28], [1.6, 6.46, 41.28], [0.32, 8.33, 41.28], [5.44, 9.26, 39.73], [2.88, 7.39, 39.73], [0.32, 8.33, 38.18], [4.16, 8.33, 38.18], [2.88, 10.2, 38.18], [2.88, 7.39, 36.62], [5.44, 9.26, 36.62], [2.87, 10.22, 35.12], [1.61, 6.46, 35.06], [0.38, 8.36, 35.05], [5.19, 8.94, 33.92], [2.79, 7.24, 33.29], [0.52, 8.44, 32.12], [4.3, 8.41, 31.99], [2.85, 10.2, 32.08], [5.95, 9.64, 31.36]], "relaxed_positions_A": [[0.95, 2.08, 7.5], [2.87, 0.43, 8.19], [2.87, 4.95, 8.24], [0.96, 9.77, 9.31], [0.95, 3.83, 9.43], [2.87, 7.6, 10.18], [2.87, 1.31, 10.46], [0.95, 6.25, 11.21], [0.95, 10.8, 11.55], [2.87, 9.02, 12.23], [0.96, 3.47, 13.23], [2.88, 5.22, 13.88], [2.88, 0.68, 14.15], [0.96, 6.98, 15.0], [0.96, 1.95, 15.25], [2.88, 9.27, 15.9], [2.88, 4.24, 16.15], [0.96, 10.54, 16.99], [0.96, 6.0, 17.27], [2.88, 7.75, 17.92], [0.96, 2.14, 18.95], [2.88, 0.39, 19.6], [2.88, 4.93, 19.87], [0.96, 9.85, 20.72], [0.96, 3.66, 20.97], [2.88, 7.56, 21.62], [2.88, 1.37, 21.87], [0.96, 6.29, 22.72], [0.96, 10.83, 22.99], [2.88, 9.08, 23.64], [0.97, 3.4, 24.65], [2.92, 5.18, 25.25], [2.85, 0.59, 25.69], [0.97, 6.92, 26.31], [0.95, 1.95, 26.69], [2.85, 9.48, 27.44], [2.95, 4.14, 27.48], [0.93, 10.56, 28.7], [0.93, 6.01, 28.67], [2.87, 7.66, 29.38], [4.79, 2.08, 7.5], [6.71, 0.43, 8.19], [6.71, 4.95, 8.24], [4.79, 9.77, 9.31], [4.79, 3.83, 9.43], [6.71, 7.6, 10.18], [6.71, 1.31, 10.46], [4.79, 6.25, 11.21], [4.79, 10.8, 11.55], [6.71, 9.02, 12.23], [4.8, 3.47, 13.23], [6.72, 5.22, 13.88], [6.72, 0.68, 14.15], [4.8, 6.98, 15.0], [4.8, 1.95, 15.25], [6.72, 9.27, 15.9], [6.72, 4.24, 16.15], [4.8, 10.54, 16.99], [4.8, 6.0, 17.27], [6.72, 7.75, 17.92], [4.8, 2.14, 18.95], [6.72, 0.39, 19.6], [6.72, 4.93, 19.87], [4.8, 9.85, 20.72], [4.8, 3.66, 20.97], [6.72, 7.56, 21.62], [6.72, 1.37, 21.87], [4.8, 6.29, 22.72], [4.8, 10.83, 22.99], [6.72, 9.08, 23.64], [4.81, 3.37, 24.6], [6.8, 5.25, 25.29], [6.74, 0.63, 25.66], [4.79, 6.94, 26.39], [4.79, 2.03, 26.68], [6.71, 9.41, 27.43], [6.68, 4.15, 27.51], [4.79, 10.53, 28.6], [4.78, 5.93, 28.61], [6.71, 7.63, 29.28], [5.77, 3.87, 48.5], [5.4, 6.39, 47.41], [4.24, 2.77, 47.46], [2.71, 4.47, 47.52], [0.18, 5.41, 46.16], [5.22, 3.48, 45.66], [2.86, 4.57, 44.32], [6.72, 4.58, 44.41], [5.47, 6.48, 44.39], [5.45, 3.66, 42.83], [0.33, 5.53, 42.83], [5.45, 6.46, 41.28], [4.17, 2.72, 41.28], [2.89, 4.59, 41.28], [0.33, 5.53, 39.72], [5.45, 3.66, 39.72], [2.89, 4.59, 38.17], [6.73, 4.59, 38.17], [5.45, 6.46, 38.17], [5.45, 3.66, 36.62], [0.33, 5.53, 36.62], [5.41, 6.47, 35.18], [4.15, 2.71, 35.07], [2.94, 4.62, 35.09], [0.15, 5.32, 33.8], [5.3, 3.54, 33.33], [2.87, 4.5, 32.14], [6.76, 4.62, 32.08], [5.26, 6.28, 31.91], [0.66, 5.72, 31.0], [0.65, 0.13, 48.5], [0.28, 2.65, 47.41], [6.8, 10.25, 47.46], [5.27, 0.73, 47.52], [2.74, 1.67, 46.16], [0.1, 10.96, 45.66], [5.42, 0.83, 44.32], [1.6, 0.84, 44.41], [0.36, 2.74, 44.39], [0.33, 11.14, 42.83], [2.89, 1.79, 42.83], [0.33, 2.72, 41.28], [6.73, 10.2, 41.28], [5.45, 0.85, 41.28], [2.89, 1.79, 39.72], [0.33, 11.14, 39.72], [5.45, 0.85, 38.17], [1.61, 0.85, 38.17], [0.33, 2.72, 38.17], [0.33, 11.14, 36.62], [2.89, 1.79, 36.62], [0.31, 2.65, 35.13], [6.7, 10.19, 35.02], [5.43, 0.85, 35.04], [2.66, 1.8, 33.67], [0.28, 11.13, 33.39], [5.34, 0.92, 31.98], [1.67, 0.93, 31.91], [0.12, 2.63, 31.88], [3.13, 2.08, 30.8], [3.21, 7.61, 48.5], [2.84, 10.13, 47.41], [1.68, 6.51, 47.46], [0.16, 8.21, 47.52], [5.3, 9.15, 46.16], [2.66, 7.22, 45.66], [0.3, 8.31, 44.32], [4.16, 8.32, 44.41], [2.92, 10.22, 44.39], [2.89, 7.4, 42.83], [5.45, 9.27, 42.83], [2.89, 10.2, 41.28], [1.61, 6.46, 41.28], [0.33, 8.33, 41.28], [5.45, 9.27, 39.72], [2.89, 7.4, 39.72], [0.33, 8.33, 38.17], [4.17, 8.33, 38.17], [2.89, 10.2, 38.17], [2.89, 7.4, 36.62], [5.45, 9.27, 36.62], [2.86, 10.22, 35.11], [1.61, 6.46, 35.06], [0.38, 8.36, 35.04], [5.18, 8.96, 33.93], [2.79, 7.26, 33.3], [0.52, 8.46, 32.12], [4.31, 8.42, 32.01], [2.87, 10.21, 32.11], [5.96, 9.65, 31.38]], "largest_force_eV_per_A": 0.049}, "notes_on_the_results": {"warnings": ["RbCaF₃'s bare levels, and so the dipole, are those of its partly filled plane, and may be far from a real surface's. So may the line-up, where the crystals hardly bond."]}, "run_times": ["structure search with the learned potential PET-MAD and D3 (170 atoms): 299 s on 16 vCPUs (AMD EPYC).", "r²SCAN+rVV10 potentials and edges of a bulk crystal in our DFT code, 2 runs (5 to 20 atoms): 3 to 6 s each on 16 vCPUs (AMD EPYC).", "HSE06 band edges of a bulk crystal in our DFT code, 2 runs (5 to 20 atoms): 7 to 18 s each on 16 vCPUs (AMD EPYC, Intel Xeon).", "r²SCAN+rVV10 relaxation of a slab in our DFT code, 3 runs (80 to 170 atoms): 48 to 571 s each on 16 vCPUs (AMD EPYC, Intel Xeon).", "r²SCAN+rVV10 single point of a slab in our DFT code, 3 runs (80 to 170 atoms): 51 to 318 s each on 16 vCPUs (Intel Xeon)."]}